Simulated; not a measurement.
{"title": "Electromigration through the bulk of Al3Ti: activation energies and diffusion coefficients", "crystal": {"formula": "Al3Ti", "structure": "D022", "space group": "I4/mmm (139)", "r²SCAN conventional cell's edges in Å, and its angles": [3.825, 3.825, 8.561, 90.0, 90.0, 90.0]}, "method": "Plane-wave PAW DFT in our DFT code, in a periodic cell of 108 sites, at the perfect crystal's lattice at 0 K, with no spin–orbit coupling or zero-point energy. The learned potential PET-MAD proposed the starting structures, and gives none of the values. Structures and vibrations are r²SCAN's, without spin, with 0.25 eV of Gaussian smearing and k-points about 0.24 Å⁻¹ apart. Energies are single points on an interpolated mesh that is three times as fine, extrapolated from 0.15 eV of smearing to none, each with a search for lower electronic and magnetic states at 0.39 Å⁻¹. PBEsol and RPBE take those structures, scaled to their own volumes of the crystal. The smooth cutoff's middle is 360 eV in r²SCAN and 360 eV in the others. Each energy is corrected to zero pressure, by r²SCAN's stress and bulk modulus. Saddles are from climbing-image elastic bands, and each carrier counts only the lowest routes that were found.", "lab_check": "This method missed its lab check. The main method differed from the measured values of 12 energies of vacancies' formation and migration by 12% on average; 5 elements' activation energies of self-diffusion by 3% on average; 5 elements' diffusion coefficients at high temperatures by a factor of 6.9 on average (all too low); 7 tracers' activation energies in compounds by 27% on average (5 too high); and 4 tracers' diffusion coefficients in compounds by a factor of 110 on average (all too low). Those are in Al, Co, Cu, Mo, MoSi2, Ni2Si, Ni3Al, NiAl, TiAl and W, and we found no firm value for Ru, Rh or Ir. Only the compounds' tracers were outside our limits. Compounds were taken as exactly stoichiometric, though a slight excess of one element can move their energies by more than these misses.", "our_tests": "In r²SCAN, in five or six crystals of high symmetry, cells of over twice the size moved 24 single defects' formation energies by 2% on average (0.13 eV at most), and 10 vacancies' barriers by 2% (0.08 eV). One of those cells' 9 searches for an interstitial missed its lowest form, by 0.2 eV. Denser k-points moved such energies by under 1% on average, and prefactors by up to threefold. A second search, on another potential, repeated 20 of 20 defects' barriers, and VASP's single points differed on 13 by under 1% on average (0.04 eV at most). A search can still miss a lower form or route. ", "about": "A current moves atoms by biasing their diffusion, and this gives that diffusion through the bulk, from the listed carriers alone. Their walks' count of parallel paths can be threefold off. A narrow line's surfaces and boundaries are usually faster. An activation energy is the slope of an Arrhenius plot at 300 °C, and includes the carrier's formation. An element's D is its drift speed under a unit force on its atoms, times kT. It counts only net transport. Cycles that swap like atoms add nothing to it, so a tracer can diffuse many times faster, with a lower activation energy. The faster element's drift first changes the composition, while a void needs whole formula units to leave, whose D is that with the composition kept. The divacancy has one vacancy of each element, and an antisite's vacancy is on the sites that the antisite has joined. Defects are dilute and in equilibrium, which a real film may be far from at 400 °C or less. All methods take their entropies from r²SCAN's classical harmonic vibrations, with any under 1.0 THz raised to that, and with an even thermal expansion to first order. Electrons' and spins' entropies are left out. A compound's formation energies are effective ones: the slope of the Arrhenius plot of a defect's number at 300 °C, at a fixed composition, which is about zero for the defect that holds an excess. An excess of either element is held in solution, though a real crystal may shed it as another phase. The temperatures stand for a working chip, an accelerated test and the hottest step in making its wiring, at zero pressure. The current's force isn't calculated here.", "carriers that rest as other defects, in r²SCAN": {"Ti antisite with a vacancy": "Ti vacancy and 2 × Ti on Al's site", "Ti interstitial": "Ti on Al's site and Al interstitial"}, "by composition": {"stoichiometric": {"in the basal plane": {"each carrier's activation energy at its limiting saddle, eV": {"Al vacancy": {"r²SCAN": 3.31, "PBEsol": 3.12, "RPBE": 2.9}, "Ti vacancy": {"r²SCAN": 4.36, "PBEsol": 4.19, "RPBE": 3.9}, "Al antisite with a vacancy": {"r²SCAN": 6.04, "PBEsol": 5.72, "RPBE": 5.44}, "Ti antisite with a vacancy": {"r²SCAN": 4.87, "PBEsol": 4.65, "RPBE": 4.33}, "divacancy": {"r²SCAN": 4.88, "PBEsol": 4.81, "RPBE": 4.37}, "Al interstitial": {"r²SCAN": 3.4, "PBEsol": 3.37, "RPBE": 3.12}, "Ti interstitial": {"r²SCAN": 5.5, "PBEsol": 5.24, "RPBE": 4.98}}, "Al": {"set mainly, in r²SCAN at 300 °C, by the": "Al vacancy", "activation energy, eV": {"r²SCAN": 3.31, "PBEsol": 3.12, "RPBE": 2.9, "spread": "0.41 eV, or 13% of their mean size"}, "r²SCAN prefactor, cm²/s": 0.2, "r²SCAN activation volume, in atoms' volumes": 0.89, "log10 of D, in cm²/s": {"100 °C": {"r²SCAN": -45.5, "PBEsol": -42.9, "RPBE": -40.0, "spread": 5.5}, "300 °C": {"r²SCAN": -29.9, "PBEsol": -28.2, "RPBE": -26.3, "spread": 3.6}, "400 °C": {"r²SCAN": -25.5, "PBEsol": -24.2, "RPBE": -22.5, "spread": 3.0}}}, "Ti": {"set mainly, in r²SCAN at 300 °C, by the": "Ti vacancy", "activation energy, eV": {"r²SCAN": 4.36, "PBEsol": 4.19, "RPBE": 3.9, "spread": "0.46 eV, or 11% of their mean size"}, "r²SCAN prefactor, cm²/s": 1.0, "r²SCAN activation volume, in atoms' volumes": 0.97, "log10 of D, in cm²/s": {"100 °C": {"r²SCAN": -58.8, "PBEsol": -56.6, "RPBE": -52.7, "spread": 6.1}, "300 °C": {"r²SCAN": -38.3, "PBEsol": -36.8, "RPBE": -34.3, "spread": 4.0}, "400 °C": {"r²SCAN": -32.6, "PBEsol": -31.4, "RPBE": -29.2, "spread": 3.4}}}, "whole formula units": {"set mainly, in r²SCAN at 300 °C, by the": "Ti vacancy", "activation energy, eV": {"r²SCAN": 4.36, "PBEsol": 4.19, "RPBE": 3.9, "spread": "0.46 eV, or 11% of their mean size"}, "r²SCAN prefactor, cm²/s": 4.0, "r²SCAN activation volume, in atoms' volumes": 0.97, "log10 of D, in cm²/s": {"100 °C": {"r²SCAN": -58.2, "PBEsol": -56.0, "RPBE": -52.1, "spread": 6.1}, "300 °C": {"r²SCAN": -37.7, "PBEsol": -36.2, "RPBE": -33.7, "spread": 4.0}, "400 °C": {"r²SCAN": -32.0, "PBEsol": -30.8, "RPBE": -28.6, "spread": 3.4}}}}, "along c": {"each carrier's activation energy at its limiting saddle, eV": {"Al vacancy": {"r²SCAN": 3.71, "PBEsol": 3.54, "RPBE": 3.26}, "Ti vacancy": "no route found", "Al antisite with a vacancy": {"r²SCAN": 7.13, "PBEsol": 6.81, "RPBE": 6.41}, "Ti antisite with a vacancy": {"r²SCAN": 5.34, "PBEsol": 5.09, "RPBE": 4.76}, "divacancy": {"r²SCAN": 5.8, "PBEsol": 5.6, "RPBE": 5.17}, "Al interstitial": {"r²SCAN": 3.89, "PBEsol": 3.86, "RPBE": 3.58}, "Ti interstitial": {"r²SCAN": 5.63, "PBEsol": 5.46, "RPBE": 5.15}}, "Al": {"set mainly, in r²SCAN at 300 °C, by the": "Al vacancy", "activation energy, eV": {"r²SCAN": 3.73, "PBEsol": 3.54, "RPBE": 3.26, "spread": "0.47 eV, or 13% of their mean size"}, "r²SCAN prefactor, cm²/s": 0.6, "r²SCAN activation volume, in atoms' volumes": 1.06, "log10 of D, in cm²/s": {"100 °C": {"r²SCAN": -50.5, "PBEsol": -48.2, "RPBE": -44.3, "spread": 6.2}, "300 °C": {"r²SCAN": -33.0, "PBEsol": -31.5, "RPBE": -29.0, "spread": 4.0}, "400 °C": {"r²SCAN": -28.1, "PBEsol": -26.8, "RPBE": -24.7, "spread": 3.4}}}, "Ti": {"set mainly, in r²SCAN at 300 °C, by the": "Ti antisite with a vacancy", "activation energy, eV": {"r²SCAN": 5.36, "PBEsol": 5.11, "RPBE": 4.77, "spread": "0.59 eV, or 12% of their mean size"}, "r²SCAN prefactor, cm²/s": 30.0, "r²SCAN activation volume, in atoms' volumes": 1.25, "log10 of D, in cm²/s": {"100 °C": {"r²SCAN": -70.8, "PBEsol": -67.6, "RPBE": -62.9, "spread": 7.9}, "300 °C": {"r²SCAN": -45.6, "PBEsol": -43.5, "RPBE": -40.5, "spread": 5.1}, "400 °C": {"r²SCAN": -38.6, "PBEsol": -36.8, "RPBE": -34.3, "spread": 4.3}}}, "whole formula units": {"set mainly, in r²SCAN at 300 °C, by the": "Ti antisite with a vacancy", "activation energy, eV": {"r²SCAN": 5.36, "PBEsol": 5.11, "RPBE": 4.77, "spread": "0.59 eV, or 12% of their mean size"}, "r²SCAN prefactor, cm²/s": 100.0, "r²SCAN activation volume, in atoms' volumes": 1.25, "log10 of D, in cm²/s": {"100 °C": {"r²SCAN": -70.2, "PBEsol": -66.9, "RPBE": -62.3, "spread": 7.9}, "300 °C": {"r²SCAN": -45.0, "PBEsol": -42.9, "RPBE": -39.9, "spread": 5.1}, "400 °C": {"r²SCAN": -38.0, "PBEsol": -36.2, "RPBE": -33.7, "spread": 4.3}}}}}, "0.2 at.% more Al": {"in the basal plane": {"each carrier's activation energy at its limiting saddle, eV": {"Al vacancy": {"r²SCAN": 3.64, "PBEsol": 3.43, "RPBE": 3.21}, "Ti vacancy": {"r²SCAN": 3.36, "PBEsol": 3.24, "RPBE": 2.98}, "Al antisite with a vacancy": {"r²SCAN": 3.7, "PBEsol": 3.49, "RPBE": 3.3}, "Ti antisite with a vacancy": {"r²SCAN": 6.54, "PBEsol": 6.24, "RPBE": 5.86}, "divacancy": {"r²SCAN": 4.21, "PBEsol": 4.17, "RPBE": 3.76}, "Al interstitial": {"r²SCAN": 3.07, "PBEsol": 3.05, "RPBE": 2.81}, "Ti interstitial": {"r²SCAN": 6.5, "PBEsol": 6.2, "RPBE": 5.89}}, "Al": {"set mainly, in r²SCAN at 300 °C, by the": "Al interstitial", "activation energy, eV": {"r²SCAN": 3.07, "PBEsol": 3.06, "RPBE": 2.82, "spread": "0.25 eV, or 8% of their mean size"}, "r²SCAN prefactor, cm²/s": 0.02, "r²SCAN activation volume, in atoms' volumes": 0.58, "log10 of D, in cm²/s": {"100 °C": {"r²SCAN": -43.1, "PBEsol": -42.9, "RPBE": -39.7, "spread": 3.4}, "300 °C": {"r²SCAN": -28.7, "PBEsol": -28.5, "RPBE": -26.4, "spread": 2.3}, "400 °C": {"r²SCAN": -24.6, "PBEsol": -24.5, "RPBE": -22.7, "spread": 1.9}}}, "Ti": {"set mainly, in r²SCAN at 300 °C, by the": "Ti vacancy", "activation energy, eV": {"r²SCAN": 3.36, "PBEsol": 3.24, "RPBE": 2.98, "spread": "0.37 eV, or 12% of their mean size"}, "r²SCAN prefactor, cm²/s": 0.007, "r²SCAN activation volume, in atoms' volumes": 0.87, "log10 of D, in cm²/s": {"100 °C": {"r²SCAN": -47.5, "PBEsol": -45.9, "RPBE": -42.5, "spread": 5.0}, "300 °C": {"r²SCAN": -31.7, "PBEsol": -30.7, "RPBE": -28.4, "spread": 3.3}, "400 °C": {"r²SCAN": -27.3, "PBEsol": -26.4, "RPBE": -24.5, "spread": 2.8}}}, "whole formula units": {"set mainly, in r²SCAN at 300 °C, by the": "Ti vacancy", "activation energy, eV": {"r²SCAN": 3.35, "PBEsol": 3.24, "RPBE": 2.98, "spread": "0.38 eV, or 12% of their mean size"}, "r²SCAN prefactor, cm²/s": 0.03, "r²SCAN activation volume, in atoms' volumes": 0.87, "log10 of D, in cm²/s": {"100 °C": {"r²SCAN": -46.9, "PBEsol": -45.3, "RPBE": -41.9, "spread": 5.0}, "300 °C": {"r²SCAN": -31.1, "PBEsol": -30.1, "RPBE": -27.8, "spread": 3.3}, "400 °C": {"r²SCAN": -26.7, "PBEsol": -25.8, "RPBE": -23.9, "spread": 2.8}}}}, "along c": {"each carrier's activation energy at its limiting saddle, eV": {"Al vacancy": {"r²SCAN": 4.05, "PBEsol": 3.86, "RPBE": 3.56}, "Ti vacancy": "no route found", "Al antisite with a vacancy": {"r²SCAN": 4.79, "PBEsol": 4.58, "RPBE": 4.28}, "Ti antisite with a vacancy": {"r²SCAN": 7.01, "PBEsol": 6.68, "RPBE": 6.28}, "divacancy": {"r²SCAN": 5.13, "PBEsol": 4.97, "RPBE": 4.56}, "Al interstitial": {"r²SCAN": 3.55, "PBEsol": 3.54, "RPBE": 3.27}, "Ti interstitial": {"r²SCAN": 6.64, "PBEsol": 6.42, "RPBE": 6.07}}, "Al": {"set mainly, in r²SCAN at 300 °C, by the": "Al interstitial", "activation energy, eV": {"r²SCAN": 3.55, "PBEsol": 3.55, "RPBE": 3.28, "spread": "0.27 eV, or 8% of their mean size"}, "r²SCAN prefactor, cm²/s": 0.2, "r²SCAN activation volume, in atoms' volumes": 0.68, "log10 of D, in cm²/s": {"100 °C": {"r²SCAN": -48.6, "PBEsol": -48.5, "RPBE": -44.8, "spread": 3.8}, "300 °C": {"r²SCAN": -31.9, "PBEsol": -31.8, "RPBE": -29.4, "spread": 2.5}, "400 °C": {"r²SCAN": -27.2, "PBEsol": -27.1, "RPBE": -25.1, "spread": 2.1}}}, "Ti": {"set mainly, in r²SCAN at 300 °C, by the": "Al antisite with a vacancy", "activation energy, eV": {"r²SCAN": 4.82, "PBEsol": 4.59, "RPBE": 4.33, "spread": "0.49 eV, or 11% of their mean size"}, "r²SCAN prefactor, cm²/s": 0.03, "r²SCAN activation volume, in atoms' volumes": 1.21, "log10 of D, in cm²/s": {"100 °C": {"r²SCAN": -66.4, "PBEsol": -63.5, "RPBE": -59.4, "spread": 7.0}, "300 °C": {"r²SCAN": -43.8, "PBEsol": -41.9, "RPBE": -39.2, "spread": 4.6}, "400 °C": {"r²SCAN": -37.5, "PBEsol": -35.9, "RPBE": -33.5, "spread": 4.0}}}, "whole formula units": {"set mainly, in r²SCAN at 300 °C, by the": "Al antisite with a vacancy", "activation energy, eV": {"r²SCAN": 4.82, "PBEsol": 4.59, "RPBE": 4.33, "spread": "0.49 eV, or 11% of their mean size"}, "r²SCAN prefactor, cm²/s": 0.1, "r²SCAN activation volume, in atoms' volumes": 1.21, "log10 of D, in cm²/s": {"100 °C": {"r²SCAN": -65.8, "PBEsol": -62.9, "RPBE": -58.8, "spread": 7.0}, "300 °C": {"r²SCAN": -43.2, "PBEsol": -41.3, "RPBE": -38.6, "spread": 4.6}, "400 °C": {"r²SCAN": -36.9, "PBEsol": -35.3, "RPBE": -32.9, "spread": 4.0}}}}}, "0.2 at.% more Ti": {"in the basal plane": {"each carrier's activation energy at its limiting saddle, eV": {"Al vacancy": {"r²SCAN": 2.97, "PBEsol": 2.8, "RPBE": 2.59}, "Ti vacancy": {"r²SCAN": 5.36, "PBEsol": 5.15, "RPBE": 4.82}, "Al antisite with a vacancy": {"r²SCAN": 8.39, "PBEsol": 7.95, "RPBE": 7.59}, "Ti antisite with a vacancy": {"r²SCAN": 3.19, "PBEsol": 3.06, "RPBE": 2.8}, "divacancy": {"r²SCAN": 5.55, "PBEsol": 5.45, "RPBE": 4.98}, "Al interstitial": {"r²SCAN": 3.74, "PBEsol": 3.69, "RPBE": 3.43}, "Ti interstitial": {"r²SCAN": 4.49, "PBEsol": 4.29, "RPBE": 4.05}}, "Al": {"set mainly, in r²SCAN at 300 °C, by the": "Al vacancy", "activation energy, eV": {"r²SCAN": 2.97, "PBEsol": 2.8, "RPBE": 2.59, "spread": "0.38 eV, or 14% of their mean size"}, "r²SCAN prefactor, cm²/s": 0.03, "r²SCAN activation volume, in atoms' volumes": 0.88, "log10 of D, in cm²/s": {"100 °C": {"r²SCAN": -41.7, "PBEsol": -39.4, "RPBE": -36.6, "spread": 5.1}, "300 °C": {"r²SCAN": -27.7, "PBEsol": -26.2, "RPBE": -24.4, "spread": 3.3}, "400 °C": {"r²SCAN": -23.8, "PBEsol": -22.5, "RPBE": -21.0, "spread": 2.8}}}, "Ti": {"set mainly, in r²SCAN at 300 °C, by the": "Ti antisite with a vacancy", "activation energy, eV": {"r²SCAN": 3.19, "PBEsol": 3.06, "RPBE": 2.79, "spread": "0.40 eV, or 13% of their mean size"}, "r²SCAN prefactor, cm²/s": 0.0006, "r²SCAN activation volume, in atoms' volumes": 1.01, "log10 of D, in cm²/s": {"100 °C": {"r²SCAN": -46.3, "PBEsol": -44.5, "RPBE": -41.0, "spread": 5.3}, "300 °C": {"r²SCAN": -31.3, "PBEsol": -30.1, "RPBE": -27.8, "spread": 3.5}, "400 °C": {"r²SCAN": -27.1, "PBEsol": -26.1, "RPBE": -24.2, "spread": 2.9}}}, "whole formula units": {"set mainly, in r²SCAN at 300 °C, by the": "Ti antisite with a vacancy", "activation energy, eV": {"r²SCAN": 3.19, "PBEsol": 3.06, "RPBE": 2.79, "spread": "0.40 eV, or 13% of their mean size"}, "r²SCAN prefactor, cm²/s": 0.002, "r²SCAN activation volume, in atoms' volumes": 1.01, "log10 of D, in cm²/s": {"100 °C": {"r²SCAN": -45.7, "PBEsol": -43.9, "RPBE": -40.4, "spread": 5.3}, "300 °C": {"r²SCAN": -30.7, "PBEsol": -29.5, "RPBE": -27.2, "spread": 3.5}, "400 °C": {"r²SCAN": -26.5, "PBEsol": -25.5, "RPBE": -23.6, "spread": 2.9}}}}, "along c": {"each carrier's activation energy at its limiting saddle, eV": {"Al vacancy": {"r²SCAN": 3.38, "PBEsol": 3.22, "RPBE": 2.95}, "Ti vacancy": "no route found", "Al antisite with a vacancy": {"r²SCAN": 9.48, "PBEsol": 9.04, "RPBE": 8.57}, "Ti antisite with a vacancy": {"r²SCAN": 3.66, "PBEsol": 3.5, "RPBE": 3.22}, "divacancy": {"r²SCAN": 6.47, "PBEsol": 6.24, "RPBE": 5.79}, "Al interstitial": {"r²SCAN": 4.22, "PBEsol": 4.18, "RPBE": 3.88}, "Ti interstitial": {"r²SCAN": 4.63, "PBEsol": 4.51, "RPBE": 4.23}}, "Al": {"set mainly, in r²SCAN at 300 °C, by the": "Al vacancy", "activation energy, eV": {"r²SCAN": 3.38, "PBEsol": 3.22, "RPBE": 2.95, "spread": "0.43 eV, or 13% of their mean size"}, "r²SCAN prefactor, cm²/s": 0.08, "r²SCAN activation volume, in atoms' volumes": 1.05, "log10 of D, in cm²/s": {"100 °C": {"r²SCAN": -46.7, "PBEsol": -44.6, "RPBE": -40.9, "spread": 5.8}, "300 °C": {"r²SCAN": -30.8, "PBEsol": -29.4, "RPBE": -27.0, "spread": 3.8}, "400 °C": {"r²SCAN": -26.4, "PBEsol": -25.2, "RPBE": -23.2, "spread": 3.2}}}, "Ti": {"set mainly, in r²SCAN at 300 °C, by the": "Ti antisite with a vacancy", "activation energy, eV": {"r²SCAN": 3.67, "PBEsol": 3.51, "RPBE": 3.23, "spread": "0.45 eV, or 13% of their mean size"}, "r²SCAN prefactor, cm²/s": 0.005, "r²SCAN activation volume, in atoms' volumes": 1.07, "log10 of D, in cm²/s": {"100 °C": {"r²SCAN": -51.9, "PBEsol": -49.8, "RPBE": -45.9, "spread": 6.0}, "300 °C": {"r²SCAN": -34.6, "PBEsol": -33.2, "RPBE": -30.7, "spread": 3.9}, "400 °C": {"r²SCAN": -29.8, "PBEsol": -28.6, "RPBE": -26.5, "spread": 3.3}}}, "whole formula units": {"set mainly, in r²SCAN at 300 °C, by the": "Ti antisite with a vacancy", "activation energy, eV": {"r²SCAN": 3.67, "PBEsol": 3.51, "RPBE": 3.23, "spread": "0.45 eV, or 13% of their mean size"}, "r²SCAN prefactor, cm²/s": 0.02, "r²SCAN activation volume, in atoms' volumes": 1.07, "log10 of D, in cm²/s": {"100 °C": {"r²SCAN": -51.3, "PBEsol": -49.2, "RPBE": -45.3, "spread": 6.0}, "300 °C": {"r²SCAN": -34.0, "PBEsol": -32.6, "RPBE": -30.1, "spread": 3.9}, "400 °C": {"r²SCAN": -29.2, "PBEsol": -28.0, "RPBE": -25.9, "spread": 3.3}}}}}}, "for reference, copper, calculated alike": {"set mainly, in r²SCAN at 300 °C, by the": "Cu vacancy", "activation energy, eV": {"r²SCAN": 1.96, "PBEsol": 2.07, "RPBE": 1.68, "spread": "0.39 eV, or 20% of their mean size"}, "r²SCAN prefactor, cm²/s": 0.05, "r²SCAN activation volume, in atoms' volumes": 0.83, "log10 of D, in cm²/s": {"100 °C": {"r²SCAN": -27.8, "PBEsol": -29.3, "RPBE": -24.1, "spread": 5.2}, "300 °C": {"r²SCAN": -18.6, "PBEsol": -19.5, "RPBE": -16.1, "spread": 3.4}, "400 °C": {"r²SCAN": -16.0, "PBEsol": -16.8, "RPBE": -13.9, "spread": 2.9}}}, "doubts": ["Some of these results are doubtful; see the notes after them."], "notes_on_the_results": {"doubts": ["For the Ti antisite with a vacancy: The search found other magnetic states, lower by up to 0.19 eV in r²SCAN. Their energies are used, but their structures weren't relaxed again. r²SCAN tends to overstate metals' magnetism."]}}